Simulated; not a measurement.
{"material": "C2/m Pt₃Si(110) on Cmc2₁ Si₂N₂O(110)", "family": "metals on semiconductors and insulators", "design": {"substrate": "Si2N2O", "film": "Pt3Si", "fit": 1}, "method": "One abrupt interface between two stoichiometric slabs in vacuum, at 0 K, with the film strained to the substrate. Indices are on the axes of each space group's standard setting. Each crystal was relaxed beforehand in r²SCAN+rVV10 in VASP. The learned potential PET-MAD ranked its faces and endings, and with D3 chose the arrangement, and but for magnetic metals and some other magnets set the film's thinning and inner displacements and each slab's far face, which DFT holds as they are. r²SCAN+rVV10 in our DFT code (PAW, 480 eV, dipole correction) relaxed up to 6 Å on each side of the interface, and the same atoms of each slab alone, for up to three pairs of endings. The values are those of the pair with the highest work of separation less the cost of its two cuts, which is the potential's less what the bare slabs gain in DFT. Band edges are those of the unstrained bulk crystals in HSE06, plus any spin–orbit shift from r²SCAN in VASP, lined up by the atoms' potentials in each slab's middle, and followed to the interface along any field there.", "check_against_measurements": {"summary": "The barriers were compared with published measurements on 249 pairs, whatever face was measured and with a pair's two barriers related by its measured gap, and were 0.45 eV off for electrons and 0.53 for holes (root mean square), with the largest misses on wide gaps. Their differences between two substrates under one metal beat predicting none, though for electrons only narrowly without the gaps of over 5 eV, but those between two metals on one substrate didn't: they were 0.44 eV off against 0.38, though 70% of those measured at 0.2 eV or more had the right sign. The works were compared with those of 62 pairs, mostly from liquid drops on ceramics or glass and then raised by 28% (the median by which the solid metals' calculated surface energies exceed their liquids' measured surface tensions), and were 0.76 J/m² too high on average, most of all on nitrides, SiC and diamond, and their differences were worse than predicting none (1.04 against 0.54 J/m²). The dipole is unchecked. Where two metals' barriers were calculated to differ by 0.65 eV or more, the measured difference was typically a third of that, so a ranking of metals is the calculation's, and may not hold in real contacts. The 25 electron barriers that were calculated at 0.6 eV or less, with 1.5 eV or more for holes, were 0.5 eV too low on average. About a fifth of the library was added after this comparison: most of its magnets, ordered alloys and semimetals, every crystal of over 24 atoms, and those with Pr, Nd or a noble gas. Eleven electron barriers with those metals, seven of them Cr's, were then 0.77 eV off, or 0.43 without Cr on BN, which was 2.2 eV too low. Three more were stopped unfinished.", "properties": {"electron barrier": {"bar": "missed, with an error in a change of substrate of 0.63 eV, against a bar of 0.40 and 1.31 for predicting no change", "least_change_taken_as_resolved": "0.65 eV"}, "hole barrier": {"bar": "missed, with an error in a change of substrate of 0.80 eV, against a bar of 0.40 and 1.71 for predicting no change", "least_change_taken_as_resolved": "0.8 eV"}}, "failed": {"a barrier's change between two metals on one substrate": "an error of 0.44 eV, against a bar of 0.40 and 0.38 for predicting no change", "work of separation": "an error in a change of 1.04 J/m², against a bar of 0.45 and 0.54 for predicting no change"}}, "known_limit": "Against measurements of liquid metals on crystals with a gap, this method's works of separation did worse than predicting no change. They are those of ideal, clean faces, and can be many times the measured ones, above all on diamond, SiC and nitrides.", "warnings": ["Nothing tests how far the two crystals would react in time, or whether this interface could be grown. Other faces, endings or oxygen contents can give very different values."], "substrate": {"formula": "Si2N2O", "space_group": "Cmc2_1", "lattice_lengths_A": [8.874, 5.489, 4.849], "face": "(110)", "cells_in_the_ending": 1, "outer_planes_before_relaxing": "SiN, O at 0.6 Å, N at 1.2 Å, Si₂ at 1.6 Å", "on_the_relaxed_bare_face": "each element's outermost atom lies at a depth of 0.0 Å for N, 0.4 Å for Si and 0.5 Å for O", "hse06_gap_eV": 6.65, "r2scan_rvv10_gap_without_spin_orbit_coupling_eV": 5.54, "spin_orbit_coupling_included": false, "bare_ionisation_energy_eV": 7.83, "bare_electron_affinity_eV": 1.18}, "film": {"formula": "Pt3Si", "space_group": "C2/m", "lattice_lengths_A": [7.682, 7.844, 5.382], "face": "(110)", "cells_in_the_ending": 1, "outer_planes_before_relaxing": "Pt, Pt₂Si at 0.4 Å, Pt₂Si at 2.4 Å, Pt at 2.9 Å", "on_the_relaxed_bare_face": "each element's outermost atom lies at a depth of 0.0 Å for Pt and 0.2 Å for Si", "note": "The lattice lengths are the unstrained crystal's, and the bare levels the strained film's.", "bare_work_function_eV": 5.53}, "fit": "2 cells of Pt₃Si(110) on 2 of Si₂N₂O(110), with [001] along [1-10], in 50.6 Å² and 128 atoms; the film is strained by +0.7% and −3.2% in the plane and +1.5% along its normal", "values": {"electron_barrier_eV": 4.59, "hole_barrier_eV": 2.06, "work_of_separation_J_per_m2": 2.21, "shortest_distance_across_A": 1.73, "interface_dipole_eV": -0.24}, "standard_errors": {"work_of_separation_J_per_m2": 0.02, "electron_barrier_eV": 0.25, "hole_barrier_eV": 0.25, "interface_dipole_eV": 0.24, "shortest_distance_across_A": 0.03}, "definitions": {"electron_barrier_eV": "The substrate's conduction edge less the Fermi level.", "hole_barrier_eV": "The Fermi level less the substrate's valence edge.", "work_of_separation_J_per_m2": "The energy to part the interface into two relaxed slabs, with the film still strained.", "shortest_distance_across_A": "The shortest distance between an atom of the substrate and one of the film.", "interface_dipole_eV": "How far joining raises the film's levels against the substrate's, from where a common vacuum level puts them.", "standard_errors": "Rough allowances for tied endings, a field in a slab, charge in r²SCAN's bands or a semimetal's gap on the k-mesh. They aren't statistical, and leave out the method's own error."}, "search": ["the learned potential PET-MAD, with D3's dispersion, relaxed 64 placings of 2 pairs of endings, and has a work of separation of 2.21 J/m² for this one", "Si₂N₂O ends, before relaxing and in one cell of its face, in SiN, O at 0.6 Å, N at 1.2 Å, Si₂ at 1.6 Å", "Pt₃Si ends, before relaxing and in one cell of its face, in Pt, Pt₂Si at 0.4 Å, Pt₂Si at 2.4 Å, Pt at 2.9 Å"], "other_endings": ["in the same DFT with Pt₃Si ending in Pt₂Si, Pt at 0.5 Å, Pt at 2.1 Å, Pt₂Si at 2.6 Å, which ranks 0.01 J/m² behind: electron barrier 4.09 eV, hole barrier 2.56 eV, dipole +0.24 eV and work of separation 2.25 J/m², with a bare work function of 5.50 eV for Pt₃Si and Si–N nearest across (its joined cell's furthest atom, of Pt, moved 0.60 Å)", "another pair of endings ties with the first, in this ranking or in the potential's alone, so its values could have come first"], "bonding": "shortest distance across 1.73 Å (Si–N, the film's atom first); contacts within 1.17 times their covalent radii and 0.7 Å of both atoms' shortest: Si–N 2.0 per nm² at 1.73 Å, Pt–N 2.0 per nm² at 2.11 Å, Pt–Si 4.0 per nm² at 2.34 Å", "structure": {"cell_A": [[0.0, 5.217, 0.0], [-9.698, 0.0, 0.0], [0.0, 0.0, 44.8]], "symbols": "N Si O N Si Si N O Si N N Si O N Si Si N O Si N N Si O N Si Si N O Si N N Si O N Si Si N O Si N N Si O N Si Si N O Si N N Si O N Si Si N O Si N N Si O N Si Si N O Si N N Si O N Si Si N O Si N Pt Pt Pt Si Si Pt Pt Pt Pt Pt Pt Si Si Pt Pt Pt Pt Pt Pt Si Si Pt Pt Pt Pt Pt Pt Si Si Pt Pt Pt Pt Pt Pt Si Si Pt Pt Pt Pt Pt Pt Si Si Pt Pt Pt", "substrate_atoms": 80, "positions_from_the_learned_potential_A": [[-4.12, 2.26, 6.88], [-2.62, 2.62, 7.3], [-2.03, 4.1, 7.41], [-1.67, 1.46, 8.04], [-9.67, 1.68, 8.28], [-2.42, 0.01, 8.56], [-4.1, 0.19, 8.85], [-4.63, 2.77, 9.52], [-0.0, 4.31, 9.97], [-1.68, 4.71, 10.03], [-4.1, 4.51, 11.51], [-2.43, 4.88, 11.57], [-2.17, 1.17, 12.1], [-1.68, 3.77, 12.66], [-0.0, 4.01, 12.98], [-2.43, 2.33, 13.22], [-4.1, 2.56, 13.53], [-4.59, 5.16, 14.09], [-0.0, 1.45, 14.63], [-1.68, 1.84, 14.69], [-4.1, 1.61, 16.17], [-2.43, 1.99, 16.24], [-2.17, 3.5, 16.77], [-1.68, 0.89, 17.33], [-0.0, 1.12, 17.65], [-2.43, 4.66, 17.88], [-4.1, 4.89, 18.2], [-4.59, 2.27, 18.76], [-9.69, 3.78, 19.3], [-1.67, 4.17, 19.35], [-4.1, 3.93, 20.83], [-2.43, 4.34, 20.88], [-2.2, 0.66, 21.36], [-1.67, 3.25, 21.97], [-9.69, 3.44, 22.3], [-2.45, 1.8, 22.48], [-4.1, 2.01, 22.86], [-4.51, 4.62, 23.39], [-0.02, 0.89, 23.96], [-1.67, 1.34, 23.92], [-8.97, 2.26, 6.88], [-7.47, 2.62, 7.3], [-6.88, 4.1, 7.41], [-6.52, 1.46, 8.04], [-4.82, 1.68, 8.28], [-7.27, 0.01, 8.56], [-8.95, 0.19, 8.85], [-9.48, 2.77, 9.52], [-4.85, 4.31, 9.97], [-6.53, 4.71, 10.03], [-8.95, 4.51, 11.51], [-7.28, 4.88, 11.57], [-7.02, 1.17, 12.1], [-6.52, 3.77, 12.66], [-4.85, 4.01, 12.98], [-7.27, 2.33, 13.22], [-8.95, 2.56, 13.53], [-9.44, 5.16, 14.09], [-4.85, 1.45, 14.63], [-6.52, 1.84, 14.69], [-8.95, 1.61, 16.17], [-7.27, 1.99, 16.24], [-7.02, 3.5, 16.77], [-6.52, 0.89, 17.33], [-4.85, 1.12, 17.65], [-7.27, 4.66, 17.88], [-8.95, 4.89, 18.2], [-9.44, 2.27, 18.76], [-4.85, 3.78, 19.3], [-6.52, 4.18, 19.37], [-8.93, 3.92, 20.83], [-7.27, 4.34, 20.93], [-7.04, 0.63, 21.47], [-6.52, 3.23, 22.02], [-4.85, 3.45, 22.32], [-7.25, 1.77, 22.63], [-8.93, 2.03, 22.92], [-9.41, 4.63, 23.37], [-4.82, 0.89, 23.99], [-6.49, 1.23, 24.05], [-1.59, 0.31, 37.92], [-0.94, 2.95, 37.74], [-8.49, 4.79, 37.64], [-8.51, 1.91, 37.73], [-0.24, 4.04, 35.73], [-0.18, 1.14, 35.63], [-7.78, 3.01, 35.53], [-2.33, 3.01, 35.16], [-9.69, 3.05, 33.49], [-9.11, 0.44, 33.08], [-2.09, 4.91, 33.01], [-2.1, 2.0, 33.0], [-8.36, 1.52, 31.04], [-8.37, 3.83, 31.03], [-1.35, 3.08, 30.96], [-0.74, 0.46, 30.57], [-8.15, 0.44, 28.82], [-2.68, 0.48, 28.58], [-0.57, 2.36, 28.49], [-0.56, 4.67, 28.22], [-1.99, 1.79, 25.57], [-2.05, 4.05, 26.37], [-9.52, 0.92, 26.26], [-8.99, 3.53, 26.26], [-6.44, 2.92, 37.92], [-5.79, 0.34, 37.74], [-3.64, 2.18, 37.64], [-3.66, 4.52, 37.73], [-5.09, 1.43, 35.73], [-5.03, 3.74, 35.63], [-2.93, 0.4, 35.53], [-7.18, 0.4, 35.16], [-4.84, 0.45, 33.49], [-4.26, 3.05, 33.08], [-6.94, 2.3, 33.01], [-6.94, 4.61, 33.0], [-3.51, 4.13, 31.04], [-3.53, 1.22, 31.03], [-6.2, 0.47, 30.96], [-5.6, 3.07, 30.55], [-3.25, 3.1, 28.86], [-7.47, 3.02, 28.49], [-5.41, 5.04, 28.46], [-5.31, 2.13, 28.2], [-6.87, 4.5, 26.55], [-6.88, 1.64, 26.08], [-4.75, 3.42, 26.25], [-4.03, 0.83, 26.18]], "relaxed_positions_A": [[-4.12, 2.26, 6.88], [-2.62, 2.62, 7.3], [-2.03, 4.1, 7.41], [-1.67, 1.46, 8.04], [-9.67, 1.68, 8.28], [-2.42, 0.01, 8.56], [-4.1, 0.19, 8.85], [-4.63, 2.77, 9.52], [-0.0, 4.31, 9.97], [-1.68, 4.71, 10.03], [-4.1, 4.51, 11.51], [-2.43, 4.88, 11.57], [-2.17, 1.17, 12.1], [-1.68, 3.77, 12.66], [-0.0, 4.01, 12.98], [-2.43, 2.33, 13.22], [-4.1, 2.56, 13.53], [-4.59, 5.16, 14.09], [-0.0, 1.45, 14.63], [-1.68, 1.84, 14.69], [-4.1, 1.61, 16.17], [-2.43, 1.99, 16.24], [-2.17, 3.5, 16.77], [-1.68, 0.89, 17.33], [-0.0, 1.12, 17.65], [-2.43, 4.66, 17.88], [-4.1, 4.89, 18.2], [-4.59, 2.27, 18.76], [-9.69, 3.78, 19.29], [-1.67, 4.16, 19.35], [-4.1, 3.94, 20.84], [-2.43, 4.35, 20.88], [-2.18, 0.66, 21.36], [-1.68, 3.26, 21.98], [-9.7, 3.44, 22.31], [-2.45, 1.8, 22.47], [-4.11, 1.99, 22.85], [-4.5, 4.59, 23.43], [-0.03, 0.88, 23.96], [-1.68, 1.35, 23.92], [-8.97, 2.26, 6.88], [-7.47, 2.62, 7.3], [-6.88, 4.1, 7.41], [-6.52, 1.46, 8.04], [-4.82, 1.68, 8.28], [-7.27, 0.01, 8.56], [-8.95, 0.19, 8.85], [-9.48, 2.77, 9.52], [-4.85, 4.31, 9.97], [-6.53, 4.71, 10.03], [-8.95, 4.51, 11.51], [-7.28, 4.88, 11.57], [-7.02, 1.17, 12.1], [-6.52, 3.77, 12.66], [-4.85, 4.01, 12.98], [-7.27, 2.33, 13.22], [-8.95, 2.56, 13.53], [-9.44, 5.16, 14.09], [-4.85, 1.45, 14.63], [-6.52, 1.84, 14.69], [-8.95, 1.61, 16.17], [-7.27, 1.99, 16.24], [-7.02, 3.5, 16.77], [-6.52, 0.89, 17.33], [-4.85, 1.12, 17.65], [-7.27, 4.66, 17.88], [-8.95, 4.89, 18.2], [-9.44, 2.27, 18.76], [-4.86, 3.78, 19.29], [-6.53, 4.18, 19.37], [-8.94, 3.92, 20.84], [-7.27, 4.34, 20.93], [-7.04, 0.64, 21.47], [-6.53, 3.24, 22.04], [-4.85, 3.45, 22.32], [-7.26, 1.77, 22.63], [-8.94, 2.02, 22.93], [-9.42, 4.61, 23.4], [-4.83, 0.88, 23.98], [-6.49, 1.23, 24.06], [-1.54, 0.32, 37.92], [-0.89, 2.96, 37.74], [-8.44, 4.8, 37.64], [-8.46, 1.92, 37.73], [-0.19, 4.05, 35.74], [-0.13, 1.14, 35.63], [-7.73, 3.02, 35.54], [-2.28, 3.01, 35.16], [-9.64, 3.06, 33.5], [-9.06, 0.45, 33.09], [-2.04, 4.92, 33.02], [-2.05, 2.01, 33.01], [-8.31, 1.53, 31.04], [-8.32, 3.84, 31.03], [-1.3, 3.08, 30.96], [-0.71, 0.47, 30.56], [-8.13, 0.47, 28.8], [-2.68, 0.5, 28.58], [-0.58, 2.37, 28.48], [-0.57, 4.68, 28.25], [-1.99, 1.77, 25.57], [-2.04, 4.04, 26.38], [-9.54, 0.89, 26.29], [-9.01, 3.51, 26.25], [-6.39, 2.93, 37.92], [-5.74, 0.35, 37.74], [-3.59, 2.19, 37.64], [-3.61, 4.53, 37.73], [-5.04, 1.44, 35.74], [-4.98, 3.75, 35.63], [-2.88, 0.41, 35.54], [-7.13, 0.4, 35.16], [-4.79, 0.45, 33.5], [-4.21, 3.06, 33.09], [-6.89, 2.31, 33.02], [-6.89, 4.62, 33.01], [-3.46, 4.13, 31.04], [-3.48, 1.23, 31.03], [-6.15, 0.48, 30.96], [-5.57, 3.07, 30.53], [-3.23, 3.12, 28.85], [-7.47, 3.04, 28.48], [-5.41, 5.04, 28.43], [-5.29, 2.14, 28.2], [-6.9, 4.49, 26.52], [-6.89, 1.61, 26.1], [-4.76, 3.44, 26.25], [-4.05, 0.86, 26.18]], "largest_force_eV_per_A": 0.034}, "run_times": ["structure search with the learned potential PET-MAD and D3 (128 atoms): 413 s on 16 vCPUs (AMD EPYC).", "r²SCAN+rVV10 potentials and edges of a bulk crystal in our DFT code (10 atoms): 12 s on 16 vCPUs (AMD EPYC).", "HSE06 band edges of a bulk crystal in our DFT code (10 atoms): 7 s on 16 vCPUs (AMD EPYC).", "r²SCAN+rVV10 relaxation of a slab in our DFT code, 5 runs (48 to 128 atoms): 38 to 405 s each on 16 vCPUs (AMD EPYC).", "r²SCAN+rVV10 single point of a slab in our DFT code, 5 runs (48 to 128 atoms): 37 to 235 s each on 16 vCPUs (AMD EPYC)."]}